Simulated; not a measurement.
{"formula": "K4Sr2SiP4", "space_group": "Cc", "property": "orbital make-up of the electronic states", "method": {"name": "r²SCAN+rVV10, with Löwdin's projections of the states", "program": "our DFT code", "known_error": "In our tests on 61 crystals, our DFT code and VASP agreed within 0.05 eV on a centre and 1 point on a share nine times in ten, but another choice of orbitals often changes a share by 10 to 60% of itself, and typically moves a centre by 0.1 eV, or by 0.3 for an early metal's d and 0.7 for a metal's p."}, "notes": ["Our DFT code projects the states on free atoms' orbitals, made orthogonal by Löwdin's method, and our own script averages over energy, so counts and shares are approximate.", "A shell's centre is the mean energy of the middle 80% of its filled states, over all its element's atoms, and its marks are the means around their 10% and 90% points. Its count includes its share of the bonds, so a formally empty shell has one too.", "Energies are from the valence-band top, and states are counted down to −17 eV. A shell may have gaps between its marks, so its centre is a mean and needn't be a level. Weight in a distant band can pull a mark far out, and the centre too.", "The shares of the highest filled and the lowest empty state are means over any states that are degenerate with them. Those within 0.3 eV can differ, since a flatter band nearby can outweigh that state.", "The empty d shell of Sr is projected on for the shares, and not for the counts.", "The d shell of Sr is wide enough to take in part of the neighbours' states, so its weight in the filled states can be too high."], "caution": "Some of these results are doubtful; see the notes after them.", "structure": {"cell": {"a": 9.936, "b": 16.961, "c": 7.436, "beta": 93.21}, "sites": [["K", "4a", 0, 0.0703, 0], ["K", "4a", 0.0806, 0.2369, 0.7204], ["K", "4a", 0.0968, 0.4283, 0.5601], ["K", "4a", 0.3001, 0.3553, 0.0248], ["Sr", "4a", 0.0064, 0.2632, 0.2217], ["Sr", "4a", 0.2929, 0.0245, 0.7185], ["Si", "4a", 0.2971, 0.1648, 0.332], ["P", "4a", 0.1047, 0.0994, 0.4122], ["P", "4a", 0.2918, 0.2923, 0.43], ["P", "4a", 0.3005, 0.1589, 0.0204], ["P", "4a", 0.4832, 0.0984, 0.4566]], "relaxed_in": "r²SCAN+rVV10", "starting_structure": "a guess, made by putting other elements into another crystal's structure, and relaxing or resizing it with learned potentials"}, "values": {"filled_shells": {"K 3p": {"electrons_per_atom": 6.0, "centre_eV": -14.34, "lower_mark_eV": -14.6, "upper_mark_eV": -13.9}, "Si 3p": {"electrons_per_atom": 2.5, "centre_eV": null, "lower_mark_eV": null, "upper_mark_eV": -2.5}, "P 3p": {"electrons_per_atom": 4.6, "centre_eV": -1.17, "lower_mark_eV": -3.3, "upper_mark_eV": -0.2}}, "shares_within_0.3_eV_of_the_valence_band_top_percent": {"P 3p": 87, "Sr 4d": 6, "the rest": 7}, "shares_within_0.3_eV_of_the_conduction_band_bottom_percent": {"P 3p": 9, "Sr 4d": 5, "Si 3p": 3, "the rest": 83}, "shares_of_the_highest_filled_state_percent": {"P 3p": 90, "Sr 4d": 5, "the rest": 5}, "shares_of_the_lowest_empty_state_percent": {"Sr 4d": 6, "Si 3p": 2, "P 3p": 2, "the rest": 90}}, "ground_state": {"method": "r²SCAN+rVV10", "program": "our DFT code", "energy_above_hull_meV_per_atom": 0, "magnetic_order": "none"}, "notes_on_the_results": {"notes": ["Part of Si 3p lies far down, among the s bands, which pull its lower mark down to −9.0 eV, and can pull its centre too, which comes out at −4.79 eV, so neither is given as a value.", "The highest energy at which K 3p holds most of the states is −13.84 eV, and the next band begins 2.75 eV above that.", "The rest of the states lies in shells that aren't named, such as most elements' outer s, or in no orbital, as between the atoms. At the conduction-band bottom it is so large that the named shells are a poor description. Most metals' empty p shells aren't projected on, so their neighbours' counts and shares take in part of that weight.", "The remaining notes are on the crystal's structure and ground state.", "At its size, the gap in r²SCAN+rVV10 is typically 20 to 40% too narrow, by our tests, and can be under half the real one."]}, "run_times": {"this_property": ["Our DFT code, r²SCAN+rVV10 single point with density of states, 2 runs (22 atoms, 4×4×4 k-mesh, 392-point k-mesh for the density of states): 91 s to 3.8 min each on 16 vCPUs.", "Of these, the runs added for the analysis of the shells (methods run: r²SCAN+rVV10) used 61 vCPU-minutes.", "Of these, the runs added for the analysis of the band edges (methods run: r²SCAN+rVV10) used 24 vCPU-minutes.", "A calculation may also rest on runs that weren't added for it."]}}